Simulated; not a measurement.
{"formula": "Y4RuIr3", "space_group": "I4/mmm", "property": "orbital make-up of the electronic states", "method": {"name": "r²SCAN, with Löwdin's projections of the states", "program": "our DFT code", "known_error": "In our tests on 61 crystals, our DFT code and VASP agreed within 0.05 eV on a centre and 1 point on a share nine times in ten, but another choice of orbitals often changes a share by 10 to 60% of itself, and typically moves a centre by 0.1 eV, or by 0.3 for an early metal's d and 0.7 for a metal's p."}, "notes": ["Our DFT code projects the states on free atoms' orbitals, made orthogonal by Löwdin's method, and our own script averages over energy, so counts and shares are approximate.", "A shell's centre is the mean energy of the middle 80% of its filled states, over all its element's atoms, and its marks are the means around their 10% and 90% points. Its count includes its share of the bonds, so a formally empty shell has one too.", "Energies are from the Fermi level, and states are counted down to −12 eV, or −17 for Y 4d. A shell may have gaps between its marks, so its centre is a mean and needn't be a level. Weight in a distant band can pull a mark far out, and the centre too.", "Densities of states are of both spins, and are converged to about 5%, except beside narrow peaks and in dips. Those at the Fermi level are averaged over about 0.1 eV, so beside a steep edge they take in its tail.", "The rest of the states lies in shells that aren't named, such as most elements' outer s, or in no orbital, as between the atoms. Most metals' empty p shells aren't projected on, so their neighbours' counts and shares take in part of that weight.", "The d shell of Y is wide enough to take in part of the neighbours' states, so its weight in the filled states and at the Fermi level can be too high.", "These states are calculated without spin–orbit coupling, which would split Ir 5d."], "structure": {"cell": {"a": 4.822, "c": 13.628}, "sites": [["Y", "8g", 0, 0.5, 0.1243], ["Ru", "2a", 0, 0, 0], ["Ir", "2b", 0, 0, 0.5], ["Ir", "4e", 0, 0, 0.2489]], "relaxed_in": "r²SCAN", "starting_structure": "a guess, made by putting other elements into another crystal's structure, and relaxing or resizing it with learned potentials"}, "values": {"filled_shells": {"Y 4d": {"electrons_per_atom": 2.1, "centre_eV": -2.48, "lower_mark_eV": -4.1, "upper_mark_eV": -0.7}, "Ru 4d": {"electrons_per_atom": 7.5, "centre_eV": -1.55, "lower_mark_eV": -3.0, "upper_mark_eV": -0.8}, "Ir 5d": {"electrons_per_atom": 8.1, "centre_eV": -2.42, "lower_mark_eV": -3.5, "upper_mark_eV": -1.2}}, "states_at_the_fermi_level_per_eV_per_atom": 0.38, "mean_states_per_eV_per_atom_in_ranges_from_the_fermi_level": {"−1.5 to 0 eV": 0.98, "−0.3 to 0 eV": 0.41, "0 to 0.3 eV": 0.33, "0 to 1.5 eV": 0.45}, "shares_at_the_fermi_level_percent": {"Ir 5d": 37, "Y 4d": 28, "Ru 4d": 12, "the rest": 23}, "states_at_the_fermi_level_per_eV_per_atom_of_its_element": {"Y 4d": 0.21, "Ru 4d": 0.36, "Ir 5d": 0.37}}, "ground_state": {"method": "r²SCAN", "program": "our DFT code", "energy_above_hull_meV_per_atom": 20, "magnetic_order": "none"}, "notes_on_the_results": {"notes": ["Within 1.5 eV of the Fermi level the density of states, per eV and atom and averaged over about 0.1 eV, is highest (2.06) at −1.30 eV. Within 1.5 eV of the Fermi level it is lowest (0.20) at +0.35 eV."]}, "run_times": {"this_property": ["Our DFT code, r²SCAN single point with density of states (8 atoms, 8×8×8 k-mesh, 15×15×15 k-mesh for the density of states): 19 s on 16 vCPUs (AMD EPYC)."]}}